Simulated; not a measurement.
{"material": "I4/mmm Pt₂Si(101) on Fd-3m Ge(111)", "family": "metals on semiconductors and insulators", "design": {"substrate": "Ge", "film": "Pt2Si", "fit": 1}, "method": "One abrupt interface between two stoichiometric slabs in vacuum, at 0 K, with the film strained to the substrate. Indices are on the axes of each space group's standard setting. Each crystal was relaxed beforehand in r²SCAN+rVV10 in VASP. The learned potential PET-MAD ranked its faces and endings, and with D3 chose the arrangement, and but for magnetic metals and some other magnets set the film's thinning and inner displacements and each slab's far face, which DFT holds as they are. r²SCAN+rVV10 in our DFT code (PAW, 480 eV, dipole correction) relaxed up to 6 Å on each side of the interface, and the same atoms of each slab alone, for up to three pairs of endings. The values are those of the pair with the highest work of separation less the cost of its two cuts, which is the potential's less what the bare slabs gain in DFT. A bare slab of diamond, Si, Ge or SiC is then run again, as a single point, from parallel spins on its atoms that lack a fourth neighbour. If that lowers it by over 0.02 J/m², the joined cell is run from the same start. A cell that spin lowers by over 0.005 J/m², and leaves with a force of over 0.3 eV/Å, is relaxed again with it, and each cell's lowest state counts. That is done for the first pair of endings, and for any other that trails it by less than the first's bare slabs gain plus 0.15 J/m², and their ranking then counts each joined cell's gain too. Band edges are those of the unstrained bulk crystals in HSE06, plus any spin–orbit shift, lined up by the atoms' potentials in each slab's middle, and followed to the interface along any field there. The spin–orbit shifts of Ge are from r²SCAN in VASP.", "check_against_measurements": {"summary": "The barriers were compared with published measurements on 249 pairs, whatever face was measured and with a pair's two barriers related by its measured gap, and were 0.45 eV off for electrons and 0.53 for holes (root mean square), with the largest misses on wide gaps. Their differences between two substrates under one metal beat predicting none, though for electrons only narrowly without the gaps of over 5 eV, but those between two metals on one substrate didn't: they were 0.44 eV off against 0.38, though 70% of those measured at 0.2 eV or more had the right sign. The works were compared with those of 62 pairs, mostly from liquid drops on ceramics or glass and then raised by 28% (the median by which the solid metals' calculated surface energies exceed their liquids' measured surface tensions), and were 0.76 J/m² too high on average, most of all on nitrides, SiC and diamond, and their differences were worse than predicting none (1.04 against 0.54 J/m²). The dipole is unchecked. Where two metals' barriers were calculated to differ by 0.65 eV or more, the measured difference was typically a third of that, so a ranking of metals is the calculation's, and may not hold in real contacts. The 25 electron barriers that were calculated at 0.6 eV or less, with 1.5 eV or more for holes, were 0.5 eV too low on average. About a fifth of the library was added after this comparison: most of its magnets, ordered alloys and semimetals, every crystal of over 24 atoms, and those with Pr, Nd or a noble gas. Eleven electron barriers with those metals, seven of them Cr's, were then 0.77 eV off, or 0.43 without Cr on BN, which was 2.2 eV too low. Three more were stopped unfinished.", "properties": {"electron barrier": {"bar": "missed, with an error in a change of substrate of 0.63 eV, against a bar of 0.40 and 1.31 for predicting no change", "least_change_taken_as_resolved": "0.65 eV"}, "hole barrier": {"bar": "missed, with an error in a change of substrate of 0.80 eV, against a bar of 0.40 and 1.71 for predicting no change", "least_change_taken_as_resolved": "0.8 eV"}}, "failed": {"a barrier's change between two metals on one substrate": "an error of 0.44 eV, against a bar of 0.40 and 0.38 for predicting no change", "work of separation": "an error in a change of 1.04 J/m², against a bar of 0.45 and 0.54 for predicting no change"}}, "known_limit": "Against measurements of liquid metals on crystals with a gap, this method's works of separation did worse than predicting no change. They are those of ideal, clean faces, and can be many times the measured ones, above all on diamond, SiC and nitrides. Our DFT code often warns that a k-mesh, which is shifted off Γ, lacks the crystal's symmetry. For 107 bulk crystals with that warning, the HSE06 gaps were within 0.1 eV of VASP's. Its effect on the slabs is untested.", "warnings": ["Nothing tests how far the two crystals would react in time, or whether this interface could be grown. Other faces, endings or oxygen contents can give very different values."], "caution": "Some of these results are doubtful; see the notes after them.", "substrate": {"formula": "Ge", "space_group": "Fd-3m", "lattice_lengths_A": [5.658, 5.658, 5.658], "face": "(111)", "cells_in_the_ending": 1, "outer_planes_before_relaxing": "Ge, Ge at 0.8 Å", "hse06_gap_eV": 0.67, "r2scan_rvv10_gap_without_spin_orbit_coupling_eV": 0.44, "spin_orbit_coupling_included": true, "bare_ionisation_energy_eV": 4.59, "bare_electron_affinity_eV": 3.92}, "film": {"formula": "Pt2Si", "space_group": "I4/mmm", "lattice_lengths_A": [3.938, 3.938, 5.954], "face": "(101)", "cells_in_the_ending": 1, "outer_planes_before_relaxing": "Pt, Si at 0.8 Å, Pt at 1.6 Å", "on_the_relaxed_bare_face": "each element's outermost atom lies at a depth of 0.0 Å for Pt and 0.5 Å for Si", "note": "The lattice lengths are the unstrained crystal's, and the bare levels the strained film's.", "bare_work_function_eV": 4.91}, "fit": "1 cell of Pt₂Si(101) on 1 of Ge(111), with [010] along [10-1], in 13.9 Å² and 27 atoms; the film is strained by +1.6% and −2.9% in the plane and +0.8% along its normal", "values": {"electron_barrier_eV": 0.87, "hole_barrier_eV": -0.2, "work_of_separation_J_per_m2": 2.67, "shortest_distance_across_A": 2.42, "interface_dipole_eV": 0.12}, "standard_errors": {"electron_barrier_eV": 0.2, "hole_barrier_eV": 0.2, "interface_dipole_eV": 0.2}, "definitions": {"electron_barrier_eV": "The substrate's conduction edge less the Fermi level.", "hole_barrier_eV": "The Fermi level less the substrate's valence edge.", "work_of_separation_J_per_m2": "The energy to part the interface into two relaxed slabs, with the film still strained.", "shortest_distance_across_A": "The shortest distance between an atom of the substrate and one of the film.", "interface_dipole_eV": "How far joining raises the film's levels against the substrate's, from where a common vacuum level puts them.", "standard_errors": "Rough allowances for tied endings, a field in a slab, charge in r²SCAN's bands or a semimetal's gap on the k-mesh. They aren't statistical, and leave out the method's own error."}, "search": ["the learned potential PET-MAD, with D3's dispersion, relaxed 32 placings, and has a work of separation of 2.73 J/m² for this one", "Ge ends, before relaxing and in one cell of its face, in Ge, Ge at 0.8 Å", "Pt₂Si ends, before relaxing and in one cell of its face, in Pt, Si at 0.8 Å, Pt at 1.6 Å", "the far face of Ge, away from the interface, is capped with hydrogen, which the count of atoms includes"], "other_endings": [], "bonding": "shortest distance across 2.42 Å (Pt–Ge, the film's atom first); contacts within 1.17 times their covalent radii and 0.7 Å of both atoms' shortest: Pt–Ge 7.2 per nm² at 2.42 Å", "structure": {"cell_A": [[4.001, 0.0, 0.0], [-2.0, 3.465, 0.0], [0.0, 0.0, 50.4]], "symbols": "Ge Ge Ge Ge Ge Ge Ge Ge Ge Ge Ge Ge Ge Ge H Pt Si Pt Pt Si Pt Pt Si Pt Pt Si Pt", "substrate_atoms": 15, "positions_from_the_learned_potential_A": [[2.01, 1.16, 8.97], [0.01, 2.31, 9.75], [0.01, 2.31, 12.19], [0.01, 0.0, 13.01], [0.0, 0.0, 15.46], [2.0, 1.15, 16.28], [2.0, 1.15, 18.73], [0.0, 2.31, 19.55], [0.0, 2.31, 22.0], [0.0, 0.0, 22.81], [3.99, 0.0, 25.26], [1.99, 1.15, 26.1], [1.99, 1.15, 28.55], [-0.01, 2.31, 29.4], [2.01, 1.16, 7.42], [1.99, 1.32, 42.98], [-0.01, 0.16, 42.47], [-0.01, 2.47, 41.5], [-0.01, 0.16, 39.91], [-0.01, 2.45, 39.09], [1.99, 1.3, 38.27], [-0.01, 2.32, 36.62], [1.99, 1.17, 35.8], [3.99, 0.0, 34.98], [1.99, 1.15, 33.39], [1.99, 3.46, 32.41], [-0.01, 2.31, 31.83]], "relaxed_positions_A": [[2.01, 1.16, 8.97], [0.01, 2.31, 9.75], [0.01, 2.31, 12.19], [0.01, 0.0, 13.01], [0.0, 0.0, 15.46], [2.0, 1.15, 16.28], [2.0, 1.15, 18.73], [0.0, 2.31, 19.55], [0.0, 2.31, 22.0], [0.0, 0.0, 22.81], [3.99, 0.0, 25.26], [2.0, 1.16, 26.1], [1.98, 1.16, 28.55], [-0.01, 2.31, 29.39], [2.01, 1.16, 7.42], [1.99, 1.3, 42.97], [-0.01, 0.15, 42.46], [-0.0, 2.46, 41.49], [-0.0, 0.14, 39.9], [-0.0, 2.44, 39.08], [2.0, 1.28, 38.26], [-0.0, 2.31, 36.61], [2.0, 1.16, 35.78], [3.99, 0.0, 34.97], [2.0, 1.16, 33.39], [1.99, 3.46, 32.37], [-0.01, 2.31, 31.82]], "largest_force_eV_per_A": 0.024}, "spins_of_the_dangling_bonds": ["from a start with parallel spins, and in our DFT code's spheres, the one atom with a dangling bond on Ge's joining face keeps 0.21 µB when it's bare, and next to none in the joined cell", "spin on the dangling bonds of its joining face lowers Ge's bare slab by 0.11 J/m²", "starting the dangling bonds with spin lowers the joined cell by next to nothing"], "notes_on_the_results": {"warnings": ["Alone, the slab of Ge has states deep in its gap, as a face that isn't fully reconstructed does. Its bare levels, the dipole and the work may therefore be far from a real surface's, and so may the line-up where the crystals hardly bond.", "The Fermi level has reached r²SCAN's own valence band, whose carriers hold it back, so the barriers are less sure. The edges are read just behind the relaxed atoms.", "A negative barrier's size isn't reliable, since the edges were corrected after the charge had settled, and the k-mesh misses the band's extremum. It means that there is little or no barrier, and that the other is about the gap.", "The dangling bonds' spins were started only in the collinear ways that the method names, on structures that were found without them. r²SCAN often favours magnetism too much, and the real face may have none."]}, "run_times": ["structure search with the learned potential PET-MAD and D3 (27 atoms): 75 s on 16 vCPUs (AMD EPYC).", "r²SCAN+rVV10 potentials and edges of a bulk crystal in our DFT code (2 atoms): 3 s on 16 vCPUs (AMD EPYC).", "HSE06 band edges of a bulk crystal in our DFT code (2 atoms): 4 s on 16 vCPUs (AMD EPYC).", "r²SCAN+rVV10 relaxation of a slab in our DFT code, 3 runs (12 to 27 atoms): 24 to 43 s each on 16 vCPUs (AMD EPYC).", "r²SCAN+rVV10 single point of a slab in our DFT code, 3 runs (12 to 27 atoms): 11 to 55 s each on 16 vCPUs (AMD EPYC, Intel Xeon).", "r²SCAN+rVV10 single point of a slab, from further starts of its spins, in our DFT code, 2 runs (15 to 27 atoms): 59 to 319 s each on 16 vCPUs (Intel Xeon).", "HSE06 band edges of Ge, at listed points and over the zone, in our DFT code (2 atoms): 8 s on 16 vCPUs (AMD EPYC)."]}